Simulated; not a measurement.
{"formula": "Ti3Ni7As4", "space_group": "C2/m", "property": "orbital make-up of the electronic states", "method": {"name": "r²SCAN, with Löwdin's projections of the states", "program": "our DFT code", "known_error": "In our tests on 61 crystals, our DFT code and VASP agreed within 0.05 eV on a centre and 1 point on a share nine times in ten, but another choice of orbitals often changes a share by 10 to 60% of itself, and typically moves a centre by 0.1 eV, or by 0.3 for an early metal's d and 0.7 for a metal's p."}, "notes": ["Our DFT code projects the states on free atoms' orbitals, made orthogonal by Löwdin's method, and our own script averages over energy, so counts and shares are approximate.", "A shell's centre is the mean energy of the middle 80% of its filled states, over all its element's atoms, and its marks are the means around their 10% and 90% points. Its count includes its share of the bonds, so a formally empty shell has one too.", "Energies are from the Fermi level, and states are counted down to −12 eV, or −17 for Ti 3d, As 4s and As 4p. A shell may have gaps between its marks, so its centre is a mean and needn't be a level. Weight in a distant band can pull a mark far out, and the centre too.", "Densities of states are of both spins, and are converged to about 5%, except beside narrow peaks and in dips. Those at the Fermi level are averaged over about 0.1 eV, so beside a steep edge they take in its tail.", "The rest of the states lies in shells that aren't named, such as most elements' outer s, or in no orbital, as between the atoms. Most metals' empty p shells aren't projected on, so their neighbours' counts and shares take in part of that weight."], "values": {"filled_shells": {"Ti 3d": {"electrons_per_atom": 3.0, "centre_eV": -2.36, "lower_mark_eV": -6.0, "upper_mark_eV": -0.4}, "Ni 3d": {"electrons_per_atom": 8.9, "centre_eV": -2.36, "lower_mark_eV": -4.2, "upper_mark_eV": -0.9}, "As 4s": {"electrons_per_atom": 1.6, "centre_eV": -12.9, "lower_mark_eV": -13.8, "upper_mark_eV": -9.0}, "As 4p": {"electrons_per_atom": 3.9, "centre_eV": -5.22, "lower_mark_eV": -7.2, "upper_mark_eV": -1.9}}, "states_at_the_fermi_level_per_eV_per_atom": 0.57, "mean_states_per_eV_per_atom_in_ranges_from_the_fermi_level": {"−1.5 to 0 eV": 0.86, "−0.3 to 0 eV": 0.58, "0 to 0.3 eV": 0.61, "0 to 1.5 eV": 0.78}, "shares_at_the_fermi_level_percent": {"Ni 3d": 48, "Ti 3d": 36, "As 4p": 8, "As 4s": 1, "the rest": 7}, "states_at_the_fermi_level_per_eV_per_atom_of_its_element": {"Ti 3d": 0.96, "Ni 3d": 0.55, "As 4s": 0.02, "As 4p": 0.17}}, "structure": {"cell": {"a": 13.829, "b": 3.698, "c": 8.619, "beta": 124.81}, "sites": [["Ti", "2a", 0, 0, 0], ["Ti", "4i", 0.3226, 0, 0.3295], ["Ni", "2c", 0, 0, 0.5], ["Ni", "4i", 0.1672, 0, 0.4363], ["Ni", "4i", 0.3119, 0, 0.9838], ["Ni", "4i", 0.4839, 0, 0.6862], ["As", "4i", 0.1073, 0, 0.8232], ["As", "4i", 0.3416, 0, 0.7492]], "relaxed_in": "r²SCAN", "starting_structure": "a guess, made by putting other elements into another crystal's structure, and relaxing or resizing it with learned potentials"}, "ground_state": {"method": "r²SCAN", "program": "our DFT code", "energy_above_hull_meV_per_atom": 12, "magnetic_order": "none"}, "notes_on_the_results": {"notes": ["Within 1.5 eV of the Fermi level the density of states, per eV and atom and averaged over about 0.1 eV, is highest (1.55) at the lower end of that range. Within 1.5 eV of the Fermi level it is lowest (0.42) at +0.40 eV."]}, "run_times": {"this_property": ["Our DFT code, r²SCAN single point with density of states (14 atoms, 11×11×11 k-mesh, 19×19×19 k-mesh for the density of states): 7.2 min on 16 vCPUs (Intel Xeon)."]}}